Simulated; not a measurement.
{"material": "Pm-3m NiAl(110) on P-3m1 GeSb₄Te₇(0001)", "family": "metals on semiconductors and insulators", "design": {"substrate": "GeSb4Te7", "film": "NiAl", "fit": 1}, "method": "Our DFT code. r²SCAN+rVV10 with PAW at 480 eV and a dipole correction, on two stoichiometric slabs that meet at one interface, in vacuum. A metal's slab is about 12 Å thick, and another's about 18 to 22 Å, or less in the densest crystals. The learned potential PET-MAD, with D3, thins the strained film, relaxes each slab's far face, and searches the placings of a few stored endings. It moves a magnetic metal, and some other magnets, only as a whole, and those thin as a usual metal does. For up to three pairs of endings, DFT then relaxes up to 6 Å on each side of the interface, with the rest of the film rigid, and the same atoms of each slab alone. The values are those of the pair with the highest work of separation less the cost of its two cuts, which is the potential's less what the bare slabs gain in DFT. Band edges are the unstrained bulk crystals' in HSE06, plus spin–orbit shifts from r²SCAN in VASP where an element is as heavy as Cu (in a magnet, only with Se, Br, Te or I). They are lined up by the atoms' potentials in each slab's middle, and followed to the interface along any field there. Where a metal's carriers enter r²SCAN's own bands, they are read just behind the relaxed atoms. The crystals were relaxed once beforehand in VASP's r²SCAN+rVV10, and PET-MAD ranked their faces.", "check_against_measurements": {"summary": "The barriers were compared with published measurements on 249 pairs, whatever face was measured and with a pair's two barriers related by its measured gap, and were 0.45 eV off for electrons and 0.53 for holes (root mean square), with the largest misses on wide gaps. Their differences between two substrates under one metal beat predicting none, though for electrons only narrowly without the gaps of over 5 eV, but those between two metals on one substrate didn't: they were 0.44 eV off against 0.38, though 70% of those measured at 0.2 eV or more had the right sign. The works were compared with those of 62 pairs, mostly from liquid drops on ceramics or glass and then raised by 28% (the median by which the solid metals' calculated surface energies exceed their liquids' measured surface tensions), and were 0.76 J/m² too high on average, most of all on nitrides, SiC and diamond, and their differences were worse than predicting none (1.04 against 0.54 J/m²). The dipole is unchecked. Where two metals' barriers were calculated to differ by 0.65 eV or more, the measured difference was typically a third of that, so a ranking of metals is the calculation's, and may not hold in real contacts. The 25 electron barriers that were calculated at 0.6 eV or less, with 1.5 eV or more for holes, were 0.5 eV too low on average. About a fifth of the library was added after this comparison: most of its magnets, ordered alloys and semimetals, every crystal of over 24 atoms, and those with Pr, Nd or a noble gas. Eleven electron barriers with those metals, seven of them Cr's, were then 0.77 eV off, or 0.43 without Cr on BN, which was 2.2 eV too low. Three more were stopped unfinished.", "properties": {"electron barrier": {"bar": "missed, with an error in a change of substrate of 0.63 eV, against a bar of 0.40 and 1.31 for predicting no change", "least_change_taken_as_resolved": "0.65 eV"}, "hole barrier": {"bar": "missed, with an error in a change of substrate of 0.80 eV, against a bar of 0.40 and 1.71 for predicting no change", "least_change_taken_as_resolved": "0.8 eV"}}, "failed": {"a barrier's change between two metals on one substrate": "an error of 0.44 eV, against a bar of 0.40 and 0.38 for predicting no change", "work of separation": "an error in a change of 1.04 J/m², against a bar of 0.45 and 0.54 for predicting no change"}}, "known_limit": "Against measurements of liquid metals on crystals with a gap, this method's works of separation did worse than predicting no change. They are those of ideal, clean faces, and can be many times the measured ones, above all on diamond, SiC and nitrides.", "no_result": "The band edges of bulk GeSb₄Te₇ couldn't be calculated, so no DFT was run on the interface. The electrons did not reach self-consistency.", "run_times": ["r²SCAN+rVV10 potentials and edges of a bulk crystal in our DFT code (12 atoms): 17 s on 16 vCPUs (AMD EPYC).", "HSE06 band edges of a bulk crystal in our DFT code (12 atoms): 36 s on 16 vCPUs (AMD EPYC).", "a step, with no result: 393 s on 16 vCPUs (AMD EPYC).", "structure search with the learned potential PET-MAD and D3 (228 atoms): 304 s on 16 vCPUs (AMD EPYC)."]}